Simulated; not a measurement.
{"material": "Fm-3m NiSi₂(111) on Pnma SrCaGe(100)", "family": "metals on semiconductors and insulators", "design": {"substrate": "SrCaGe", "film": "NiSi2", "fit": 1}, "method": "One abrupt interface between two stoichiometric slabs in vacuum, at 0 K, with the film strained to the substrate. Indices are on the axes of each space group's standard setting. Each crystal was relaxed beforehand in r²SCAN+rVV10 in VASP. The learned potential PET-MAD ranked its faces and endings, and with D3 chose the arrangement, and but for magnetic metals and some other magnets set the film's thinning and inner displacements and each slab's far face, which DFT holds as they are. r²SCAN+rVV10 in our DFT code (PAW, 480 eV, dipole correction) relaxed up to 6 Å on each side of the interface, and the same atoms of each slab alone, for up to three pairs of endings. The values are those of the pair with the highest work of separation less the cost of its two cuts, which is the potential's less what the bare slabs gain in DFT. Band edges are those of the unstrained bulk crystals in HSE06, plus any spin–orbit shift from r²SCAN in VASP, lined up by the atoms' potentials in each slab's middle, and followed to the interface along any field there.", "check_against_measurements": {"summary": "The barriers were compared with published measurements on 249 pairs, whatever face was measured and with a pair's two barriers related by its measured gap, and were 0.45 eV off for electrons and 0.53 for holes (root mean square), with the largest misses on wide gaps. Their differences between two substrates under one metal beat predicting none, though for electrons only narrowly without the gaps of over 5 eV, but those between two metals on one substrate didn't: they were 0.44 eV off against 0.38, though 70% of those measured at 0.2 eV or more had the right sign. The works were compared with those of 62 pairs, mostly from liquid drops on ceramics or glass and then raised by 28% (the median by which the solid metals' calculated surface energies exceed their liquids' measured surface tensions), and were 0.76 J/m² too high on average, most of all on nitrides, SiC and diamond, and their differences were worse than predicting none (1.04 against 0.54 J/m²). The dipole is unchecked. Where two metals' barriers were calculated to differ by 0.65 eV or more, the measured difference was typically a third of that, so a ranking of metals is the calculation's, and may not hold in real contacts. The 25 electron barriers that were calculated at 0.6 eV or less, with 1.5 eV or more for holes, were 0.5 eV too low on average. About a fifth of the library was added after this comparison: most of its magnets, ordered alloys and semimetals, every crystal of over 24 atoms, and those with Pr, Nd or a noble gas. Eleven electron barriers with those metals, seven of them Cr's, were then 0.77 eV off, or 0.43 without Cr on BN, which was 2.2 eV too low. Three more were stopped unfinished.", "properties": {"electron barrier": {"bar": "missed, with an error in a change of substrate of 0.63 eV, against a bar of 0.40 and 1.31 for predicting no change", "least_change_taken_as_resolved": "0.65 eV"}, "hole barrier": {"bar": "missed, with an error in a change of substrate of 0.80 eV, against a bar of 0.40 and 1.71 for predicting no change", "least_change_taken_as_resolved": "0.8 eV"}}, "failed": {"a barrier's change between two metals on one substrate": "an error of 0.44 eV, against a bar of 0.40 and 0.38 for predicting no change", "work of separation": "an error in a change of 1.04 J/m², against a bar of 0.45 and 0.54 for predicting no change"}}, "known_limit": "Against measurements of liquid metals on crystals with a gap, this method's works of separation did worse than predicting no change. They are those of ideal, clean faces, and can be many times the measured ones, above all on diamond, SiC and nitrides.", "warnings": ["Nothing tests how far the two crystals would react in time, or whether this interface could be grown. Other faces, endings or oxygen contents can give very different values."], "caution": "Some of these results are doubtful; see the notes after them.", "substrate": {"formula": "SrCaGe", "space_group": "Pnma", "lattice_lengths_A": [8.089, 4.923, 9.116], "face": "(100)", "cells_in_the_ending": 1, "outer_planes_before_relaxing": "Sr, Ca at 1.0 Å, Ge₂ at 1.8 Å, Ca at 2.7 Å", "on_the_relaxed_bare_face": "each element's outermost atom lies at a depth of 0.0 Å for Sr, 0.6 Å for Ca and 1.3 Å for Ge", "hse06_gap_eV": 0.86, "r2scan_rvv10_gap_without_spin_orbit_coupling_eV": 0.73, "spin_orbit_coupling_included": true, "bare_ionisation_energy_eV": 2.44, "bare_electron_affinity_eV": 1.59}, "film": {"formula": "NiSi2", "space_group": "Fm-3m", "lattice_lengths_A": [5.375, 5.375, 5.375], "face": "(111)", "cells_in_the_ending": 1, "outer_planes_before_relaxing": "Si, Ni at 0.8 Å, Si at 1.6 Å", "on_the_relaxed_bare_face": "each element's outermost atom lies at a depth of 0.0 Å for Si and 0.7 Å for Ni", "note": "The lattice lengths are the unstrained crystal's, and the bare levels the strained film's.", "bare_work_function_eV": 4.74}, "fit": "7 cells of NiSi₂(111) on 2 of SrCaGe(100), with [12-3] along [010], in 89.7 Å² and 156 atoms; the film is strained by +4.7% and −2.1% in the plane and −0.6% along its normal", "values": {"electron_barrier_eV": 0.64, "hole_barrier_eV": 0.22, "work_of_separation_J_per_m2": 1.24, "shortest_distance_across_A": 2.61, "interface_dipole_eV": 2.52}, "standard_errors": {}, "definitions": {"electron_barrier_eV": "The substrate's conduction edge less the Fermi level.", "hole_barrier_eV": "The Fermi level less the substrate's valence edge.", "work_of_separation_J_per_m2": "The energy to part the interface into two relaxed slabs, with the film still strained.", "shortest_distance_across_A": "The shortest distance between an atom of the substrate and one of the film.", "interface_dipole_eV": "How far joining raises the film's levels against the substrate's, from where a common vacuum level puts them."}, "search": ["the learned potential PET-MAD, with D3's dispersion, relaxed 32 placings, and has a work of separation of 1.38 J/m² for this one", "SrCaGe ends, before relaxing and in one cell of its face, in Sr, Ca at 1.0 Å, Ge₂ at 1.8 Å, Ca at 2.7 Å", "NiSi₂ ends, before relaxing and in one cell of its face, in Si, Ni at 0.8 Å, Si at 1.6 Å"], "other_endings": [], "bonding": "shortest distance across 2.61 Å (Si–Ge, the film's atom first); contacts within 1.17 times their covalent radii and 0.7 Å of both atoms' shortest: Si–Ge 1.1 per nm² at 2.61 Å, Si–Ca 7.8 per nm² at 2.89–3.35 Å, Si–Sr 7.8 per nm² at 2.98–3.44 Å, Ni–Ca 4.5 per nm² at 3.18–3.48 Å, Ni–Sr 4.5 per nm² at 3.27–3.63 Å", "structure": {"cell_A": [[-9.845, 0.0, 0.0], [-4.923, -9.116, 0.0], [0.0, 0.0, 50.4]], "symbols": "Sr Ca Ge Ge Ca Sr Sr Ca Ge Ge Ca Sr Sr Ca Ge Ge Ca Sr Sr Ca Ge Ge Ca Sr Sr Ca Ge Ge Ca Sr Sr Ca Ge Ge Ca Sr Sr Ca Ge Ge Ca Sr Sr Ca Ge Ge Ca Sr Sr Ca Ge Ge Ca Sr Sr Ca Ge Ge Ca Sr Sr Ca Ge Ge Ca Sr Sr Ca Ge Ge Ca Sr Si Ni Si Si Ni Si Si Ni Si Si Ni Si Si Ni Si Si Ni Si Si Ni Si Si Ni Si Si Ni Si Si Ni Si Si Ni Si Si Ni Si Si Ni Si Si Ni Si Si Ni Si Si Ni Si Si Ni Si Si Ni Si Si Ni Si Si Ni Si Si Ni Si Si Ni Si Si Ni Si Si Ni Si Si Ni Si Si Ni Si Si Ni Si Si Ni Si", "substrate_atoms": 72, "positions_from_the_learned_potential_A": [[-8.61, -1.68, 7.08], [-8.62, -5.46, 7.72], [-6.15, -3.52, 8.31], [-8.61, -8.15, 8.92], [-6.15, -0.55, 9.49], [-6.15, -6.19, 10.44], [-8.61, -2.9, 10.83], [-8.62, -8.44, 11.91], [-6.15, -0.97, 12.53], [-8.61, -5.52, 12.8], [-6.15, -3.88, 13.49], [-6.15, -7.48, 14.51], [-8.61, -1.63, 14.86], [-8.61, -5.23, 15.88], [-6.15, -3.59, 16.58], [-8.61, -8.15, 16.85], [-6.15, -0.68, 17.54], [-6.15, -6.19, 18.56], [-8.61, -2.93, 18.91], [-8.61, -8.44, 19.93], [-6.15, -0.97, 20.62], [-8.61, -5.52, 20.89], [-6.15, -3.88, 21.58], [-6.15, -7.48, 22.6], [-8.61, -1.63, 22.95], [-8.61, -5.23, 23.97], [-6.15, -3.59, 24.66], [-8.61, -8.15, 24.94], [-6.13, -0.65, 25.54], [-6.19, -6.22, 26.66], [-8.52, -3.01, 27.17], [-8.49, -8.66, 28.41], [-6.18, -0.86, 28.38], [-8.64, -5.66, 29.01], [-6.6, -2.5, 30.71], [-5.9, -6.41, 30.55], [-3.69, -1.68, 7.08], [-3.7, -5.46, 7.72], [-11.08, -3.52, 8.31], [-13.54, -8.15, 8.92], [-1.23, -0.55, 9.49], [-11.07, -6.19, 10.44], [-3.69, -2.9, 10.83], [-13.54, -8.44, 11.91], [-1.23, -0.97, 12.53], [-3.69, -5.52, 12.8], [-11.08, -3.88, 13.49], [-11.08, -7.48, 14.51], [-3.69, -1.63, 14.86], [-3.69, -5.23, 15.88], [-11.08, -3.59, 16.58], [-13.54, -8.15, 16.85], [-1.23, -0.68, 17.54], [-11.08, -6.19, 18.56], [-3.69, -2.93, 18.91], [-13.54, -8.44, 19.93], [-1.23, -0.97, 20.62], [-3.69, -5.52, 20.89], [-11.08, -3.88, 21.58], [-11.08, -7.48, 22.6], [-3.69, -1.63, 22.95], [-3.69, -5.23, 23.97], [-11.08, -3.59, 24.66], [-13.54, -8.15, 24.94], [-1.26, -0.72, 25.58], [-11.0, -6.24, 26.73], [-3.8, -2.98, 27.21], [-13.67, -8.65, 28.05], [-1.22, -1.31, 28.45], [-3.61, -5.71, 28.59], [-10.92, -3.66, 30.26], [-11.41, -7.44, 30.45], [-6.72, -2.57, 43.32], [-8.11, -0.81, 42.57], [-5.97, -0.35, 41.87], [-8.13, -0.83, 40.29], [-5.99, -0.37, 39.51], [-6.66, -2.52, 38.77], [-5.99, -0.37, 37.2], [-6.66, -2.52, 36.46], [-8.04, -0.76, 35.71], [-6.67, -2.55, 34.11], [-8.03, -0.8, 33.44], [-5.89, -0.32, 32.74], [-6.02, -6.48, 43.32], [-7.4, -4.71, 42.57], [-5.26, -4.25, 41.87], [-7.42, -4.74, 40.29], [-5.29, -4.28, 39.51], [-5.96, -6.42, 38.77], [-5.3, -4.28, 37.2], [-5.97, -6.43, 36.46], [-7.35, -4.67, 35.7], [-5.99, -6.44, 34.09], [-7.35, -4.67, 33.44], [-5.17, -4.21, 32.69], [-3.21, -3.88, 43.32], [-4.59, -2.11, 42.57], [-2.45, -1.65, 41.87], [-4.61, -2.13, 40.29], [-2.48, -1.68, 39.51], [-3.14, -3.82, 38.77], [-2.47, -1.68, 37.2], [-3.16, -3.83, 36.47], [-4.52, -2.06, 35.7], [-3.16, -3.83, 34.14], [-4.51, -2.07, 33.43], [-2.39, -1.58, 32.58], [-12.35, -7.78, 43.32], [-3.89, -6.02, 42.57], [-11.59, -5.56, 41.87], [-3.91, -6.04, 40.29], [-11.62, -5.58, 39.51], [-12.29, -7.73, 38.77], [-11.62, -5.58, 37.2], [-12.3, -7.73, 36.47], [-3.83, -5.97, 35.72], [-12.32, -7.75, 34.14], [-3.83, -5.99, 33.46], [-11.55, -5.44, 32.73], [-9.54, -5.18, 43.32], [-10.92, -3.41, 42.57], [-8.78, -2.95, 41.87], [-10.94, -3.44, 40.29], [-8.8, -2.98, 39.51], [-9.47, -5.12, 38.77], [-8.81, -2.97, 37.2], [-9.48, -5.11, 36.46], [-10.86, -3.35, 35.73], [-9.49, -5.11, 34.12], [-10.88, -3.33, 33.46], [-8.79, -2.92, 32.66], [-8.83, -9.09, 43.32], [-10.22, -7.32, 42.57], [-8.08, -6.86, 41.87], [-10.24, -7.34, 40.29], [-8.1, -6.89, 39.51], [-8.77, -9.03, 38.77], [-8.1, -6.88, 37.2], [-8.77, -9.03, 36.46], [-10.16, -7.27, 35.74], [-8.76, -9.04, 34.11], [-10.18, -7.28, 33.49], [-8.14, -6.8, 32.6], [-10.24, -1.27, 43.32], [-6.7, -8.62, 42.57], [-4.56, -8.16, 41.87], [-6.72, -8.65, 40.29], [-4.58, -8.19, 39.51], [-10.18, -1.21, 38.77], [-4.59, -8.18, 37.2], [-10.19, -1.2, 36.45], [-6.64, -8.56, 35.67], [-10.21, -1.19, 34.08], [-6.65, -8.55, 33.37], [-4.45, -8.18, 32.63]], "relaxed_positions_A": [[-8.61, -1.68, 7.08], [-8.62, -5.46, 7.72], [-6.15, -3.52, 8.31], [-8.61, -8.15, 8.92], [-6.15, -0.55, 9.49], [-6.15, -6.19, 10.44], [-8.61, -2.9, 10.83], [-8.62, -8.44, 11.91], [-6.15, -0.97, 12.53], [-8.61, -5.52, 12.8], [-6.15, -3.88, 13.49], [-6.15, -7.48, 14.51], [-8.61, -1.63, 14.86], [-8.61, -5.23, 15.88], [-6.15, -3.59, 16.58], [-8.61, -8.15, 16.85], [-6.15, -0.68, 17.54], [-6.15, -6.19, 18.56], [-8.61, -2.93, 18.91], [-8.61, -8.44, 19.93], [-6.15, -0.97, 20.62], [-8.61, -5.52, 20.89], [-6.15, -3.88, 21.58], [-6.15, -7.48, 22.6], [-8.61, -1.63, 22.95], [-8.61, -5.23, 23.97], [-6.15, -3.59, 24.66], [-8.61, -8.15, 24.94], [-6.13, -0.7, 25.54], [-6.22, -6.33, 26.66], [-8.53, -3.03, 27.19], [-8.39, -9.15, 29.94], [-6.06, -0.76, 28.45], [-8.72, -5.88, 29.84], [-6.66, -2.5, 30.66], [-5.7, -6.31, 30.52], [-3.69, -1.68, 7.08], [-3.7, -5.46, 7.72], [-11.08, -3.52, 8.31], [-13.54, -8.15, 8.92], [-1.23, -0.55, 9.49], [-11.07, -6.19, 10.44], [-3.69, -2.9, 10.83], [-13.54, -8.44, 11.91], [-1.23, -0.97, 12.53], [-3.69, -5.52, 12.8], [-11.08, -3.88, 13.49], [-11.08, -7.48, 14.51], [-3.69, -1.63, 14.86], [-3.69, -5.23, 15.88], [-11.08, -3.59, 16.58], [-13.54, -8.15, 16.85], [-1.23, -0.68, 17.54], [-11.08, -6.19, 18.56], [-3.69, -2.93, 18.91], [-13.54, -8.44, 19.93], [-1.23, -0.97, 20.62], [-3.69, -5.52, 20.89], [-11.08, -3.88, 21.58], [-11.08, -7.48, 22.6], [-3.69, -1.63, 22.95], [-3.69, -5.23, 23.97], [-11.08, -3.59, 24.66], [-13.54, -8.15, 24.94], [-1.27, -0.73, 25.59], [-10.85, -6.47, 26.8], [-3.79, -2.89, 27.15], [-13.64, -8.67, 27.98], [-1.16, -1.3, 28.48], [-3.56, -5.68, 28.44], [-11.18, -3.68, 30.23], [-11.67, -7.44, 30.48], [-6.79, -2.57, 43.23], [-8.17, -0.8, 42.49], [-6.03, -0.34, 41.78], [-8.19, -0.82, 40.21], [-6.05, -0.36, 39.43], [-6.72, -2.51, 38.69], [-6.02, -0.35, 37.12], [-6.69, -2.5, 36.37], [-8.06, -0.74, 35.6], [-6.69, -2.52, 34.02], [-8.03, -0.76, 33.35], [-5.86, -0.3, 32.63], [-6.08, -6.47, 43.23], [-7.47, -4.71, 42.49], [-5.32, -4.25, 41.78], [-7.48, -4.73, 40.21], [-5.35, -4.27, 39.43], [-6.02, -6.41, 38.69], [-5.33, -4.26, 37.12], [-5.99, -6.4, 36.35], [-7.36, -4.66, 35.56], [-6.01, -6.4, 33.95], [-7.35, -4.64, 33.29], [-5.15, -4.17, 32.61], [-3.27, -3.87, 43.23], [-4.65, -2.1, 42.49], [-2.51, -1.64, 41.78], [-4.67, -2.12, 40.21], [-2.54, -1.67, 39.43], [-3.21, -3.81, 38.69], [-2.5, -1.65, 37.13], [-3.18, -3.8, 36.38], [-4.54, -2.04, 35.61], [-3.17, -3.8, 34.04], [-4.52, -2.03, 33.35], [-2.39, -1.56, 32.49], [-12.41, -7.77, 43.23], [-3.95, -6.01, 42.49], [-11.65, -5.55, 41.78], [-3.97, -6.03, 40.21], [-11.68, -5.57, 39.43], [-12.35, -7.72, 38.69], [-11.64, -5.55, 37.12], [-12.31, -7.71, 36.39], [-3.85, -5.97, 35.62], [-12.31, -7.73, 34.05], [-3.83, -5.98, 33.38], [-11.54, -5.42, 32.67], [-9.6, -5.17, 43.23], [-10.98, -3.4, 42.49], [-8.84, -2.94, 41.78], [-11.0, -3.43, 40.21], [-8.87, -2.97, 39.43], [-9.53, -5.11, 38.69], [-8.84, -2.93, 37.11], [-9.49, -5.08, 36.37], [-10.88, -3.33, 35.63], [-9.48, -5.09, 34.0], [-10.88, -3.3, 33.37], [-8.82, -2.88, 32.55], [-8.9, -9.08, 43.23], [-10.28, -7.31, 42.49], [-8.14, -6.85, 41.78], [-10.3, -7.33, 40.21], [-8.16, -6.88, 39.43], [-8.83, -9.02, 38.69], [-8.13, -6.85, 37.12], [-8.79, -9.01, 36.38], [-10.17, -7.26, 35.62], [-8.77, -9.01, 34.02], [-10.16, -7.25, 33.38], [-8.22, -6.68, 32.27], [-10.3, -1.26, 43.23], [-6.76, -8.61, 42.49], [-4.62, -8.15, 41.78], [-6.78, -8.64, 40.21], [-4.65, -8.18, 39.43], [-10.24, -1.2, 38.69], [-4.62, -8.15, 37.12], [-10.22, -1.15, 36.34], [-6.67, -8.53, 35.51], [-10.22, -1.14, 33.96], [-6.7, -8.49, 33.21], [-4.46, -8.17, 32.54]], "largest_force_eV_per_A": 0.066}, "notes_on_the_results": {"warnings": ["The joined cell has rearranged, moving an atom of Ca in SrCaGe by 2.1 Å, and another search could end elsewhere.", "The crystals have begun to react or mix, and the values include that. These atoms have lost at least half of their shortest bonds to their own crystal, and are bonded to the other: 1 Ca of SrCaGe (from Ge to Si)."]}, "run_times": ["structure search with the learned potential PET-MAD and D3 (156 atoms): 308 s on 16 vCPUs (AMD EPYC).", "r²SCAN+rVV10 potentials and edges of a bulk crystal in our DFT code (12 atoms): 16 s on 16 vCPUs (AMD EPYC).", "HSE06 band edges of a bulk crystal in our DFT code (12 atoms): 9 s on 16 vCPUs (AMD EPYC).", "r²SCAN+rVV10 relaxation of a slab in our DFT code, 3 runs (72 to 156 atoms): 69 to 725 s each on 16 vCPUs (Intel Xeon).", "r²SCAN+rVV10 single point of a slab in our DFT code (156 atoms): 318 s on 60 vCPUs (AMD EPYC).", "r²SCAN+rVV10 single point of a slab in our DFT code, 2 runs (72 to 84 atoms): 94 to 162 s each on 16 vCPUs (Intel Xeon)."]}